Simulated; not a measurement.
{"material": "C2/m CoGe(001) on Fm-3m CaF₂(111)", "family": "metals on semiconductors and insulators", "design": {"substrate": "CaF2", "film": "CoGe", "fit": 1}, "method": "One abrupt interface between two stoichiometric slabs in vacuum, at 0 K, with the film strained to the substrate. Indices are on the axes of each space group's standard setting. Each crystal was relaxed beforehand in r²SCAN+rVV10 in VASP. The learned potential PET-MAD ranked its faces and endings, and with D3 chose the arrangement, and but for magnetic metals and some other magnets set the film's thinning and inner displacements and each slab's far face, which DFT holds as they are. r²SCAN+rVV10 in our DFT code (PAW, 480 eV, dipole correction) relaxed up to 6 Å on each side of the interface, and the same atoms of each slab alone, for up to three pairs of endings. The values are those of the pair with the highest work of separation less the cost of its two cuts, which is the potential's less what the bare slabs gain in DFT. Band edges are those of the unstrained bulk crystals in HSE06, plus any spin–orbit shift from r²SCAN in VASP, lined up by the atoms' potentials in each slab's middle, and followed to the interface along any field there.", "check_against_measurements": {"summary": "The barriers were compared with published measurements on 249 pairs, whatever face was measured and with a pair's two barriers related by its measured gap, and were 0.45 eV off for electrons and 0.53 for holes (root mean square), with the largest misses on wide gaps. Their differences between two substrates under one metal beat predicting none, though for electrons only narrowly without the gaps of over 5 eV, but those between two metals on one substrate didn't: they were 0.44 eV off against 0.38, though 70% of those measured at 0.2 eV or more had the right sign. The works were compared with those of 62 pairs, mostly from liquid drops on ceramics or glass and then raised by 28% (the median by which the solid metals' calculated surface energies exceed their liquids' measured surface tensions), and were 0.76 J/m² too high on average, most of all on nitrides, SiC and diamond, and their differences were worse than predicting none (1.04 against 0.54 J/m²). The dipole is unchecked. Where two metals' barriers were calculated to differ by 0.65 eV or more, the measured difference was typically a third of that, so a ranking of metals is the calculation's, and may not hold in real contacts. The 25 electron barriers that were calculated at 0.6 eV or less, with 1.5 eV or more for holes, were 0.5 eV too low on average. About a fifth of the library was added after this comparison: most of its magnets, ordered alloys and semimetals, every crystal of over 24 atoms, and those with Pr, Nd or a noble gas. Eleven electron barriers with those metals, seven of them Cr's, were then 0.77 eV off, or 0.43 without Cr on BN, which was 2.2 eV too low. Three more were stopped unfinished.", "properties": {"electron barrier": {"bar": "missed, with an error in a change of substrate of 0.63 eV, against a bar of 0.40 and 1.31 for predicting no change", "least_change_taken_as_resolved": "0.65 eV"}, "hole barrier": {"bar": "missed, with an error in a change of substrate of 0.80 eV, against a bar of 0.40 and 1.71 for predicting no change", "least_change_taken_as_resolved": "0.8 eV"}}, "failed": {"a barrier's change between two metals on one substrate": "an error of 0.44 eV, against a bar of 0.40 and 0.38 for predicting no change", "work of separation": "an error in a change of 1.04 J/m², against a bar of 0.45 and 0.54 for predicting no change"}}, "known_limit": "Against measurements of liquid metals on crystals with a gap, this method's works of separation did worse than predicting no change. They are those of ideal, clean faces, and can be many times the measured ones, above all on diamond, SiC and nitrides. Our DFT code often warns that a k-mesh, which is shifted off Γ, lacks the crystal's symmetry. For 107 bulk crystals with that warning, the HSE06 gaps were within 0.1 eV of VASP's. Its effect on the slabs is untested.", "warnings": ["Nothing tests how far the two crystals would react in time, or whether this interface could be grown. Other faces, endings or oxygen contents can give very different values."], "substrate": {"formula": "CaF2", "space_group": "Fm-3m", "lattice_lengths_A": [5.427, 5.427, 5.427], "face": "(111)", "cells_in_the_ending": 1, "outer_planes_before_relaxing": "F, Ca at 0.8 Å, F at 1.6 Å", "on_the_relaxed_bare_face": "each element's outermost atom lies at a depth of 0.0 Å for F and 0.8 Å for Ca", "hse06_gap_eV": 9.49, "r2scan_rvv10_gap_without_spin_orbit_coupling_eV": 7.94, "spin_orbit_coupling_included": false, "bare_ionisation_energy_eV": 9.65, "bare_electron_affinity_eV": 0.16}, "film": {"formula": "CoGe", "space_group": "C2/m", "lattice_lengths_A": [11.555, 3.704, 4.861], "face": "(001)", "cells_in_the_ending": 1, "outer_planes_before_relaxing": "Co, Ge at 0.9 Å, CoGe at 1.5 Å, Co at 2.4 Å", "on_the_relaxed_bare_face": "each element's outermost atom lies at a depth of 0.0 Å for Co and 0.7 Å for Ge", "note": "The lattice lengths are the unstrained crystal's, and the bare levels the strained film's.", "bare_work_function_eV": 3.94}, "fit": "3 cells of CoGe(001) on 5 of CaF₂(111), with [010] along [10-1], in 63.8 Å² and 162 atoms; the film is strained by +3.6% and −4.1% in the plane and +0.1% along its normal", "values": {"electron_barrier_eV": 3.29, "hole_barrier_eV": 6.21, "work_of_separation_J_per_m2": 0.8, "shortest_distance_across_A": 1.98, "interface_dipole_eV": 0.49}, "standard_errors": {}, "definitions": {"electron_barrier_eV": "The substrate's conduction edge less the Fermi level.", "hole_barrier_eV": "The Fermi level less the substrate's valence edge.", "work_of_separation_J_per_m2": "The energy to part the interface into two relaxed slabs, with the film still strained.", "shortest_distance_across_A": "The shortest distance between an atom of the substrate and one of the film.", "interface_dipole_eV": "How far joining raises the film's levels against the substrate's, from where a common vacuum level puts them."}, "search": ["the learned potential PET-MAD, with D3's dispersion, relaxed 48 placings of 3 pairs of endings, and has a work of separation of 0.96 J/m² for this one", "CaF₂ ends, before relaxing and in one cell of its face, in F, Ca at 0.8 Å, F at 1.6 Å", "CoGe ends, before relaxing and in one cell of its face, in Co, Ge at 0.9 Å, CoGe at 1.5 Å, Co at 2.4 Å"], "other_endings": ["in the same DFT with CoGe ending in Ge, CoGe at 0.6 Å, Co at 1.5 Å, CoGe at 2.5 Å, which ranks 0.50 J/m² behind: electron barrier 4.13 eV, hole barrier 5.37 eV, dipole +0.39 eV and work of separation 0.29 J/m², with a bare work function of 4.67 eV for CoGe and Ge–F nearest across (its joined cell's furthest atom, of Ge, moved 0.36 Å)", "in the same DFT with CoGe ending in CoGe, Ge at 0.7 Å, Co at 1.6 Å, Ge at 2.4 Å, which ranks 0.59 J/m² behind: electron barrier 3.23 eV, hole barrier 6.27 eV, dipole +0.88 eV and work of separation 0.42 J/m², with a bare work function of 4.27 eV for CoGe and Co–F nearest across (its joined cell's furthest atom, of F, moved 0.34 Å)"], "bonding": "shortest distance across 1.98 Å (Co–F, the film's atom first); contacts within 1.17 times their covalent radii and 0.7 Å of both atoms' shortest: Co–F 4.7 per nm² at 1.98–2.01 Å", "structure": {"cell_A": [[3.837, 0.0, 0.0], [-1.919, 16.616, 0.0], [0.0, 0.0, 46.08]], "symbols": "F Ca F F Ca F F Ca F F Ca F F Ca F F Ca F F Ca F F Ca F F Ca F F Ca F F Ca F F Ca F F Ca F F Ca F F Ca F F Ca F F Ca F F Ca F F Ca F F Ca F F Ca F F Ca F F Ca F F Ca F F Ca F F Ca F F Ca F F Ca F F Ca F F Ca F Ge Ge Co Co Co Ge Ge Co Ge Ge Co Co Co Ge Ge Co Ge Ge Co Co Co Ge Ge Co Ge Ge Co Co Co Ge Ge Co Ge Ge Co Co Co Ge Ge Co Ge Ge Co Co Co Ge Ge Co Ge Ge Co Co Co Ge Ge Co Ge Ge Co Co Co Ge Ge Co Ge Ge Co Co Co Ge Ge Co", "substrate_atoms": 90, "positions_from_the_learned_potential_A": [[0.0, 0.0, 6.75], [1.92, 1.11, 7.55], [0.0, 2.22, 8.34], [1.92, 1.11, 9.89], [-0.0, 2.21, 10.67], [1.92, 16.61, 11.46], [0.0, 2.22, 13.03], [0.0, 0.0, 13.81], [1.92, 1.11, 14.6], [0.0, 0.0, 16.16], [1.92, 1.11, 16.95], [0.0, 2.22, 17.73], [1.89, 1.12, 19.32], [-0.04, 2.22, 20.07], [3.79, 0.01, 20.85], [-0.11, 2.18, 22.49], [1.8, 16.59, 23.14], [1.64, 1.08, 24.16], [1.92, 3.33, 6.75], [0.0, 4.43, 7.55], [1.92, 5.54, 8.34], [0.0, 4.43, 9.89], [1.92, 5.54, 10.67], [1.92, 3.32, 11.46], [1.92, 5.54, 13.03], [1.92, 3.32, 13.81], [0.0, 4.43, 14.6], [1.92, 3.32, 16.16], [-0.0, 4.43, 16.95], [1.92, 5.54, 17.73], [-0.01, 4.44, 19.34], [1.92, 5.53, 20.04], [1.86, 3.31, 20.92], [1.96, 5.52, 22.38], [1.87, 3.35, 23.25], [-0.01, 4.44, 23.93], [0.0, 6.65, 6.75], [1.92, 7.75, 7.55], [0.0, 8.86, 8.34], [1.92, 7.75, 9.89], [-0.0, 8.86, 10.67], [0.0, 6.64, 11.46], [0.0, 8.86, 13.03], [-0.0, 6.65, 13.81], [1.92, 7.75, 14.6], [-0.0, 6.65, 16.16], [1.92, 7.75, 16.95], [0.0, 8.86, 17.73], [1.94, 7.77, 19.33], [0.03, 8.87, 20.07], [0.02, 6.7, 20.89], [0.09, 8.91, 22.68], [0.09, 6.55, 23.14], [2.03, 7.53, 24.06], [1.92, 9.97, 6.75], [0.0, 11.08, 7.55], [1.92, 12.19, 8.34], [0.0, 11.08, 9.89], [1.92, 12.18, 10.67], [1.92, 9.97, 11.46], [1.92, 12.19, 13.03], [1.92, 9.97, 13.81], [0.0, 11.08, 14.6], [1.92, 9.97, 16.16], [-0.0, 11.08, 16.95], [1.92, 12.19, 17.73], [0.03, 11.06, 19.36], [1.94, 12.18, 20.08], [1.97, 9.92, 21.0], [1.98, 12.13, 22.48], [2.01, 10.0, 23.32], [0.17, 11.27, 24.22], [0.0, 13.3, 6.75], [1.92, 14.4, 7.55], [0.0, 15.51, 8.34], [1.92, 14.4, 9.89], [-0.0, 15.51, 10.67], [0.0, 13.29, 11.46], [0.0, 15.51, 13.03], [-0.0, 13.29, 13.81], [1.92, 14.4, 14.6], [-0.0, 13.29, 16.16], [1.92, 14.4, 16.95], [0.0, 15.51, 17.73], [1.91, 14.38, 19.33], [-0.02, 15.52, 20.02], [0.03, 13.3, 20.9], [-0.08, 15.6, 22.39], [-0.01, 13.4, 23.18], [1.9, 14.45, 23.85], [0.59, 12.54, 39.33], [-1.32, 15.55, 38.63], [2.51, 0.29, 38.53], [0.6, 14.39, 37.96], [0.6, 0.93, 36.94], [-1.32, 13.42, 36.87], [0.6, 16.18, 36.26], [0.6, 13.97, 35.48], [0.6, 0.65, 34.57], [-1.32, 14.44, 34.1], [0.6, 15.89, 33.88], [0.6, 13.53, 33.06], [0.6, 0.09, 32.23], [-1.32, 12.62, 32.01], [0.6, 15.35, 31.51], [0.6, 13.12, 30.66], [-1.3, 16.4, 29.83], [-1.31, 13.62, 29.24], [0.63, 15.05, 29.09], [0.6, 12.62, 28.28], [-1.26, 15.71, 27.5], [2.64, 0.49, 27.1], [0.59, 14.37, 26.66], [0.53, 12.14, 25.95], [0.59, 1.46, 39.33], [2.52, 4.48, 38.63], [0.6, 5.83, 38.53], [0.6, 3.31, 37.96], [2.52, 6.47, 36.94], [2.52, 2.34, 36.87], [0.6, 5.11, 36.26], [0.6, 2.89, 35.48], [2.52, 6.19, 34.57], [2.52, 3.37, 34.1], [0.6, 4.81, 33.88], [0.6, 2.45, 33.06], [2.52, 5.63, 32.23], [2.52, 1.54, 32.01], [0.6, 4.28, 31.51], [0.61, 2.04, 30.66], [2.51, 5.32, 29.81], [2.53, 2.52, 29.23], [0.59, 3.95, 29.09], [0.63, 1.52, 28.26], [2.49, 4.73, 27.48], [0.52, 6.12, 26.94], [0.59, 3.4, 26.71], [0.81, 1.25, 25.94], [2.51, 7.0, 39.33], [0.6, 10.02, 38.63], [2.51, 11.36, 38.53], [2.51, 8.85, 37.96], [0.6, 12.01, 36.94], [0.6, 7.88, 36.87], [2.52, 10.65, 36.26], [2.52, 8.43, 35.48], [0.6, 11.73, 34.57], [0.6, 8.9, 34.1], [2.51, 10.35, 33.88], [2.52, 7.99, 33.06], [0.6, 11.17, 32.23], [0.6, 7.08, 32.01], [2.52, 9.82, 31.51], [2.51, 7.56, 30.65], [0.59, 10.87, 29.86], [0.57, 8.05, 29.23], [2.5, 9.51, 29.15], [2.48, 7.08, 28.24], [0.57, 10.2, 27.6], [2.48, 11.65, 27.17], [2.5, 9.01, 26.8], [2.4, 6.94, 25.88]], "relaxed_positions_A": [[0.0, 0.0, 6.75], [1.92, 1.11, 7.55], [0.0, 2.22, 8.34], [1.92, 1.11, 9.89], [-0.0, 2.21, 10.67], [1.92, 16.61, 11.46], [0.0, 2.22, 13.03], [0.0, 0.0, 13.81], [1.92, 1.11, 14.6], [0.0, 0.0, 16.16], [1.92, 1.11, 16.95], [0.0, 2.22, 17.73], [1.89, 1.12, 19.28], [-0.04, 2.22, 20.09], [3.8, -0.0, 20.81], [-0.12, 2.15, 22.43], [1.79, 16.6, 23.16], [1.66, 1.11, 24.09], [1.92, 3.33, 6.75], [0.0, 4.43, 7.55], [1.92, 5.54, 8.34], [0.0, 4.43, 9.89], [1.92, 5.54, 10.67], [1.92, 3.32, 11.46], [1.92, 5.54, 13.03], [1.92, 3.32, 13.81], [0.0, 4.43, 14.6], [1.92, 3.32, 16.16], [0.0, 4.43, 16.95], [1.92, 5.54, 17.73], [-0.01, 4.44, 19.3], [1.92, 5.53, 20.06], [1.87, 3.31, 20.87], [1.96, 5.52, 22.34], [1.88, 3.33, 23.25], [-0.01, 4.42, 23.81], [0.0, 6.65, 6.75], [1.92, 7.75, 7.55], [0.0, 8.86, 8.34], [1.92, 7.75, 9.89], [-0.0, 8.86, 10.67], [0.0, 6.64, 11.46], [0.0, 8.86, 13.03], [0.0, 6.65, 13.81], [1.92, 7.75, 14.6], [0.0, 6.65, 16.16], [1.92, 7.75, 16.95], [0.0, 8.86, 17.73], [1.94, 7.76, 19.3], [0.03, 8.87, 20.11], [0.02, 6.69, 20.86], [0.09, 8.92, 22.6], [0.09, 6.56, 23.15], [2.03, 7.56, 23.97], [1.92, 9.97, 6.75], [0.0, 11.08, 7.55], [1.92, 12.19, 8.34], [0.0, 11.08, 9.89], [1.92, 12.18, 10.67], [1.92, 9.97, 11.46], [1.92, 12.19, 13.03], [1.92, 9.97, 13.81], [0.0, 11.08, 14.6], [1.92, 9.97, 16.16], [0.0, 11.08, 16.95], [1.92, 12.19, 17.73], [0.02, 11.07, 19.32], [1.94, 12.17, 20.11], [1.96, 9.92, 20.94], [1.99, 12.09, 22.44], [2.01, 9.99, 23.35], [0.17, 11.26, 24.16], [0.0, 13.3, 6.75], [1.92, 14.4, 7.55], [0.0, 15.51, 8.34], [1.92, 14.4, 9.89], [-0.0, 15.51, 10.67], [0.0, 13.29, 11.46], [0.0, 15.51, 13.03], [0.0, 13.29, 13.81], [1.92, 14.4, 14.6], [0.0, 13.29, 16.16], [1.92, 14.4, 16.95], [0.0, 15.51, 17.73], [1.92, 14.38, 19.29], [-0.02, 15.52, 20.05], [0.03, 13.3, 20.87], [-0.08, 15.62, 22.36], [-0.02, 13.39, 23.18], [1.89, 14.43, 23.71], [0.6, 12.54, 39.32], [-1.32, 15.55, 38.61], [2.52, 0.28, 38.52], [0.6, 14.38, 37.94], [0.6, 0.93, 36.93], [-1.32, 13.41, 36.86], [0.6, 16.18, 36.24], [0.6, 13.96, 35.46], [0.6, 0.65, 34.56], [-1.32, 14.44, 34.08], [0.6, 15.88, 33.86], [0.6, 13.52, 33.04], [0.6, 0.08, 32.21], [-1.32, 12.61, 31.99], [0.6, 15.35, 31.49], [0.6, 13.13, 30.63], [-1.3, 16.41, 29.82], [-1.32, 13.61, 29.23], [0.62, 15.08, 29.05], [0.59, 12.64, 28.24], [-1.25, 15.69, 27.51], [2.65, 0.46, 27.07], [0.62, 14.38, 26.59], [0.53, 12.14, 25.92], [0.6, 1.46, 39.32], [2.52, 4.47, 38.61], [0.6, 5.82, 38.52], [0.6, 3.3, 37.94], [2.52, 6.46, 36.93], [2.52, 2.34, 36.86], [0.6, 5.1, 36.24], [0.6, 2.89, 35.46], [2.52, 6.19, 34.56], [2.52, 3.36, 34.08], [0.6, 4.81, 33.86], [0.6, 2.45, 33.04], [2.52, 5.62, 32.21], [2.52, 1.53, 31.99], [0.6, 4.27, 31.49], [0.61, 2.04, 30.63], [2.51, 5.33, 29.79], [2.54, 2.51, 29.2], [0.6, 3.97, 29.07], [0.64, 1.52, 28.23], [2.48, 4.73, 27.48], [0.51, 6.11, 26.87], [0.58, 3.42, 26.68], [0.83, 1.27, 25.91], [2.51, 7.0, 39.32], [0.6, 10.01, 38.61], [2.52, 11.36, 38.52], [2.52, 8.84, 37.94], [0.6, 12.0, 36.93], [0.6, 7.87, 36.86], [2.52, 10.64, 36.24], [2.52, 8.43, 35.46], [0.6, 11.72, 34.56], [0.6, 8.9, 34.08], [2.52, 10.34, 33.86], [2.52, 7.98, 33.04], [0.6, 11.16, 32.21], [0.6, 7.07, 31.99], [2.52, 9.81, 31.49], [2.51, 7.56, 30.62], [0.59, 10.89, 29.86], [0.58, 8.05, 29.21], [2.51, 9.54, 29.12], [2.48, 7.09, 28.2], [0.59, 10.19, 27.61], [2.49, 11.65, 27.19], [2.52, 9.03, 26.75], [2.38, 6.97, 25.83]], "largest_force_eV_per_A": 0.049}, "run_times": ["structure search with the learned potential PET-MAD and D3 (162 atoms): 209 s on 16 vCPUs (AMD EPYC).", "r²SCAN+rVV10 potentials and edges of a bulk crystal in our DFT code (3 atoms): 9 s on 16 vCPUs (Intel Xeon).", "HSE06 band edges of a bulk crystal in our DFT code (3 atoms): 5 s on 16 vCPUs (Intel Xeon).", "r²SCAN+rVV10 relaxation of a slab in our DFT code, 7 runs (72 to 162 atoms): 143 to 1,532 s each on 16 vCPUs (Intel Xeon).", "r²SCAN+rVV10 single point of a slab in our DFT code, 7 runs (72 to 162 atoms): 88 to 617 s each on 16 vCPUs (Intel Xeon)."]}